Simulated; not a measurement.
{"material": "Pm-3m NbO(100) on Fm-3m Rb₂O(100)", "family": "metals on semiconductors and insulators", "design": {"substrate": "Rb2O", "film": "NbO", "fit": 1}, "method": "One abrupt interface between two stoichiometric slabs in vacuum, at 0 K, with the film strained to the substrate. Indices are on the axes of each space group's standard setting. Each crystal was relaxed beforehand in r²SCAN+rVV10 in VASP. The learned potential PET-MAD ranked its faces and endings, and with D3 chose the arrangement, and but for magnetic metals and some other magnets set the film's thinning and inner displacements and each slab's far face, which DFT holds as they are. r²SCAN+rVV10 in our DFT code (PAW, 480 eV, dipole correction) relaxed up to 6 Å on each side of the interface, and the same atoms of each slab alone, for up to three pairs of endings. The values are those of the pair with the highest work of separation less the cost of its two cuts, which is the potential's less what the bare slabs gain in DFT. Band edges are those of the unstrained bulk crystals in HSE06, plus any spin–orbit shift from r²SCAN in VASP, lined up by the atoms' potentials in each slab's middle, and followed to the interface along any field there.", "check_against_measurements": {"summary": "The barriers were compared with published measurements on 249 pairs, whatever face was measured and with a pair's two barriers related by its measured gap, and were 0.45 eV off for electrons and 0.53 for holes (root mean square), with the largest misses on wide gaps. Their differences between two substrates under one metal beat predicting none, though for electrons only narrowly without the gaps of over 5 eV, but those between two metals on one substrate didn't: they were 0.44 eV off against 0.38, though 70% of those measured at 0.2 eV or more had the right sign. The works were compared with those of 62 pairs, mostly from liquid drops on ceramics or glass and then raised by 28% (the median by which the solid metals' calculated surface energies exceed their liquids' measured surface tensions), and were 0.76 J/m² too high on average, most of all on nitrides, SiC and diamond, and their differences were worse than predicting none (1.04 against 0.54 J/m²). The dipole is unchecked. Where two metals' barriers were calculated to differ by 0.65 eV or more, the measured difference was typically a third of that, so a ranking of metals is the calculation's, and may not hold in real contacts. The 25 electron barriers that were calculated at 0.6 eV or less, with 1.5 eV or more for holes, were 0.5 eV too low on average. About a fifth of the library was added after this comparison: most of its magnets, ordered alloys and semimetals, every crystal of over 24 atoms, and those with Pr, Nd or a noble gas. Eleven electron barriers with those metals, seven of them Cr's, were then 0.77 eV off, or 0.43 without Cr on BN, which was 2.2 eV too low. Three more were stopped unfinished.", "properties": {"electron barrier": {"bar": "missed, with an error in a change of substrate of 0.63 eV, against a bar of 0.40 and 1.31 for predicting no change", "least_change_taken_as_resolved": "0.65 eV"}, "hole barrier": {"bar": "missed, with an error in a change of substrate of 0.80 eV, against a bar of 0.40 and 1.71 for predicting no change", "least_change_taken_as_resolved": "0.8 eV"}}, "failed": {"a barrier's change between two metals on one substrate": "an error of 0.44 eV, against a bar of 0.40 and 0.38 for predicting no change", "work of separation": "an error in a change of 1.04 J/m², against a bar of 0.45 and 0.54 for predicting no change"}}, "warnings": ["Nothing tests how far the two crystals would react in time, or whether this interface could be grown. Other faces, endings or oxygen contents can give very different values."], "caution": "Some of these results are doubtful; see the notes after them.", "substrate": {"formula": "Rb2O", "space_group": "Fm-3m", "lattice_lengths_A": [6.706, 6.706, 6.706], "face": "(100)", "cells_in_the_ending": 1, "outer_planes_before_relaxing": "Rb, O at 1.7 Å (the cut goes through a plane of Rb₂, and leaves it partly filled, with Rb)", "on_the_relaxed_bare_face": "each element's outermost atom lies at a depth of 0.0 Å for Rb and 1.4 Å for O", "hse06_gap_eV": 2.75, "r2scan_rvv10_gap_without_spin_orbit_coupling_eV": 1.77, "spin_orbit_coupling_included": true, "bare_ionisation_energy_eV": 2.18, "bare_electron_affinity_eV": -0.57}, "film": {"formula": "NbO", "space_group": "Pm-3m", "lattice_lengths_A": [4.208, 4.208, 4.208], "face": "(100)", "cells_in_the_ending": 1, "outer_planes_before_relaxing": "Nb₂O, NbO₂ at 2.1 Å", "on_the_relaxed_bare_face": "each element's outermost atom lies at a depth of 0.0 Å for O and 0.3 Å for Nb", "note": "The lattice lengths are the unstrained crystal's, and the bare levels the strained film's.", "bare_work_function_eV": 3.45}, "fit": "5 cells of NbO(100) on 4 of Rb₂O(100), with [02-1] along [011], in 89.9 Å² and 162 atoms; the film is strained by +0.8% and +0.8% in the plane and −0.2% along its normal", "values": {"electron_barrier_eV": 2.1, "hole_barrier_eV": 0.65, "work_of_separation_J_per_m2": 0.31, "shortest_distance_across_A": 3.31, "interface_dipole_eV": 1.92}, "standard_errors": {"electron_barrier_eV": 0.2, "hole_barrier_eV": 0.2, "interface_dipole_eV": 0.2}, "definitions": {"electron_barrier_eV": "The substrate's conduction edge less the Fermi level.", "hole_barrier_eV": "The Fermi level less the substrate's valence edge.", "work_of_separation_J_per_m2": "The energy to part the interface into two relaxed slabs, with the film still strained.", "shortest_distance_across_A": "The shortest distance between an atom of the substrate and one of the film.", "interface_dipole_eV": "How far joining raises the film's levels against the substrate's, from where a common vacuum level puts them.", "standard_errors": "Rough allowances for tied endings, a field in a slab, charge in r²SCAN's bands or a semimetal's gap on the k-mesh. They aren't statistical, and leave out the method's own error."}, "search": ["the learned potential PET-MAD, with D3's dispersion, relaxed 32 placings of 2 pairs of endings, and has a work of separation of 0.25 J/m² for this one", "Rb₂O ends, before relaxing and in one cell of its face, in Rb, O at 1.7 Å (the cut goes through a plane of Rb₂, and leaves it partly filled, with Rb)", "NbO ends, before relaxing and in one cell of its face, in Nb₂O, NbO₂ at 2.1 Å"], "other_endings": [], "bonding": "shortest distance across 3.31 Å (O–Rb, the film's atom first); contacts within 1.17 times their covalent radii and 0.7 Å of both atoms' shortest: O–Rb 1.1 per nm² at 3.31 Å, Nb–Rb 6.7 per nm² at 3.65–4.47 Å", "structure": {"cell_A": [[9.483, 0.0, 0.0], [0.0, 9.483, 0.0], [0.0, 0.0, 48.0]], "symbols": "Rb O Rb Rb O Rb Rb O Rb Rb O Rb Rb O Rb Rb O Rb Rb O Rb Rb O Rb Rb O Rb Rb O Rb Rb O Rb Rb O Rb Rb O Rb Rb O Rb Rb O Rb Rb O Rb Rb O Rb Rb O Rb Rb O Rb Rb O Rb Rb O Rb Rb O Rb Rb O Rb Rb O Rb Nb O O Nb Nb O Nb O O Nb Nb O Nb O O Nb Nb O Nb O O Nb Nb O Nb O O Nb Nb O Nb O O Nb Nb O Nb O O Nb Nb O Nb O O Nb Nb O Nb O O Nb Nb O Nb O O Nb Nb O Nb O O Nb Nb O Nb O O Nb Nb O Nb O O Nb Nb O Nb O O Nb Nb O Nb O O Nb Nb O", "substrate_atoms": 72, "positions_from_the_learned_potential_A": [[2.39, 0.02, 7.26], [2.36, 2.38, 8.73], [9.48, 2.37, 10.11], [2.37, 0.0, 10.56], [9.48, 0.0, 12.1], [2.37, -0.0, 13.75], [-0.0, 2.37, 13.75], [2.37, 2.37, 15.42], [-0.0, 2.37, 17.1], [2.37, -0.0, 17.1], [0.0, 0.0, 18.78], [2.37, -0.0, 20.45], [0.0, 2.37, 20.45], [2.38, 2.38, 22.06], [0.02, 2.38, 23.64], [2.39, 0.02, 24.21], [9.47, 9.27, 25.44], [9.26, 2.05, 26.92], [2.39, 4.76, 7.26], [2.36, 7.13, 8.73], [9.48, 7.12, 10.11], [2.37, 4.75, 10.56], [9.48, 4.74, 12.1], [2.37, 4.74, 13.75], [-0.0, 7.11, 13.75], [2.37, 7.11, 15.42], [-0.0, 7.11, 17.1], [2.37, 4.74, 17.1], [-0.0, 4.74, 18.78], [2.37, 4.74, 20.45], [0.0, 7.11, 20.45], [2.37, 7.12, 22.06], [0.0, 7.1, 23.62], [2.38, 4.75, 24.17], [9.48, 4.52, 25.42], [0.27, 6.87, 26.88], [7.13, 0.02, 7.26], [7.11, 2.38, 8.73], [4.74, 2.37, 10.11], [7.11, 0.0, 10.56], [4.74, 0.0, 12.1], [7.11, -0.0, 13.75], [4.74, 2.37, 13.75], [7.11, 2.37, 15.42], [4.74, 2.37, 17.1], [7.11, -0.0, 17.1], [4.74, -0.0, 18.78], [7.11, -0.0, 20.45], [4.74, 2.37, 20.45], [7.11, 2.37, 22.05], [4.76, 2.4, 23.62], [7.14, 0.0, 24.08], [4.81, 0.24, 25.42], [4.79, 2.68, 26.87], [7.13, 4.76, 7.26], [7.11, 7.13, 8.73], [4.74, 7.12, 10.11], [7.11, 4.75, 10.56], [4.74, 4.74, 12.1], [7.11, 4.74, 13.75], [4.74, 7.11, 13.75], [7.11, 7.11, 15.42], [4.74, 7.11, 17.1], [7.11, 4.74, 17.1], [4.74, 4.74, 18.78], [7.11, 4.74, 20.45], [4.74, 7.11, 20.45], [7.11, 7.12, 22.05], [4.73, 7.16, 23.65], [7.11, 4.78, 24.16], [4.74, 5.03, 25.47], [5.04, 7.45, 26.93], [0.39, 7.31, 40.61], [8.92, 9.2, 40.74], [2.28, 8.25, 40.74], [2.28, 8.25, 38.73], [8.93, 9.19, 38.73], [1.34, 0.66, 38.57], [0.39, 7.3, 36.47], [8.92, 9.2, 36.54], [2.28, 8.25, 36.54], [2.29, 8.26, 34.45], [8.93, 9.18, 34.45], [1.33, 0.67, 34.41], [0.37, 7.31, 32.15], [8.96, 9.23, 32.33], [2.28, 8.22, 32.33], [2.26, 8.3, 30.28], [8.84, 9.17, 30.26], [1.27, 0.68, 29.78], [2.29, 3.52, 40.61], [1.34, 5.41, 40.74], [4.18, 4.46, 40.74], [4.18, 4.46, 38.73], [1.34, 5.4, 38.73], [3.23, 6.35, 38.57], [2.29, 3.51, 36.47], [1.33, 5.41, 36.54], [4.18, 4.46, 36.54], [4.18, 4.46, 34.45], [1.35, 5.38, 34.45], [3.23, 6.36, 34.41], [2.29, 3.53, 32.18], [1.32, 5.42, 32.32], [4.19, 4.45, 32.32], [4.19, 4.54, 30.27], [1.39, 5.31, 30.27], [3.24, 6.43, 29.81], [6.08, 5.41, 40.61], [5.13, 7.3, 40.74], [7.97, 6.35, 40.74], [7.97, 6.35, 38.73], [5.14, 7.29, 38.73], [7.03, 8.25, 38.57], [6.08, 5.4, 36.47], [5.13, 7.3, 36.54], [7.97, 6.35, 36.54], [7.98, 6.36, 34.45], [5.14, 7.28, 34.46], [7.02, 8.25, 34.38], [6.09, 5.41, 32.18], [5.09, 7.29, 32.35], [8.02, 6.27, 32.33], [7.9, 6.41, 30.28], [5.17, 7.32, 30.33], [6.99, 8.25, 29.57], [7.98, 1.62, 40.61], [7.03, 3.51, 40.74], [0.39, 2.56, 40.74], [0.39, 2.56, 38.73], [7.03, 3.5, 38.73], [8.92, 4.46, 38.57], [7.98, 1.61, 36.47], [7.02, 3.51, 36.54], [0.39, 2.56, 36.54], [0.38, 2.56, 34.46], [7.04, 3.48, 34.45], [8.92, 4.46, 34.42], [7.95, 1.6, 32.19], [7.0, 3.5, 32.33], [0.38, 2.56, 32.34], [0.39, 2.59, 30.32], [7.05, 3.42, 30.29], [8.89, 4.49, 29.89], [4.19, 9.21, 40.61], [3.23, 1.61, 40.74], [6.08, 0.66, 40.74], [6.08, 0.66, 38.73], [3.24, 1.6, 38.73], [5.13, 2.56, 38.57], [4.18, 9.2, 36.47], [3.23, 1.61, 36.54], [6.08, 0.66, 36.54], [6.07, 0.67, 34.45], [3.24, 1.59, 34.46], [5.12, 2.57, 34.43], [4.16, 9.21, 32.19], [3.25, 1.64, 32.33], [6.03, 0.71, 32.33], [6.08, 0.62, 30.26], [3.17, 1.57, 30.29], [5.08, 2.57, 29.89]], "relaxed_positions_A": [[2.39, 0.02, 7.26], [2.36, 2.38, 8.73], [9.48, 2.37, 10.11], [2.37, 0.0, 10.56], [9.48, 0.0, 12.1], [2.37, 0.0, 13.75], [0.0, 2.37, 13.75], [2.37, 2.37, 15.42], [0.0, 2.37, 17.1], [2.37, 0.0, 17.1], [0.0, 0.0, 18.78], [2.37, 0.0, 20.45], [0.0, 2.37, 20.45], [2.39, 2.38, 22.08], [0.01, 2.37, 23.63], [2.4, 0.02, 24.04], [9.52, 9.36, 25.33], [9.63, 2.13, 26.89], [2.39, 4.76, 7.26], [2.36, 7.13, 8.73], [9.48, 7.12, 10.11], [2.37, 4.75, 10.56], [9.48, 4.74, 12.1], [2.37, 4.74, 13.75], [0.0, 7.11, 13.75], [2.37, 7.11, 15.42], [0.0, 7.11, 17.1], [2.37, 4.74, 17.1], [0.0, 4.74, 18.78], [2.37, 4.74, 20.45], [0.0, 7.11, 20.45], [2.38, 7.12, 22.08], [0.01, 7.1, 23.61], [2.41, 4.76, 24.07], [9.51, 4.61, 25.31], [0.12, 6.93, 26.83], [7.13, 0.02, 7.26], [7.11, 2.38, 8.73], [4.74, 2.37, 10.11], [7.11, 0.0, 10.56], [4.74, 0.0, 12.1], [7.11, 0.0, 13.75], [4.74, 2.37, 13.75], [7.11, 2.37, 15.42], [4.74, 2.37, 17.1], [7.11, 0.0, 17.1], [4.74, 0.0, 18.78], [7.11, 0.0, 20.45], [4.74, 2.37, 20.45], [7.12, 2.38, 22.08], [4.76, 2.41, 23.65], [7.15, 0.02, 24.02], [4.8, 0.15, 25.34], [4.87, 2.62, 26.95], [7.13, 4.76, 7.26], [7.11, 7.13, 8.73], [4.74, 7.12, 10.11], [7.11, 4.75, 10.56], [4.74, 4.74, 12.1], [7.11, 4.74, 13.75], [4.74, 7.11, 13.75], [7.11, 7.11, 15.42], [4.74, 7.11, 17.1], [7.11, 4.74, 17.1], [4.74, 4.74, 18.78], [7.11, 4.74, 20.45], [4.74, 7.11, 20.45], [7.12, 7.12, 22.08], [4.75, 7.16, 23.65], [7.12, 4.76, 24.06], [4.78, 4.91, 25.38], [4.97, 7.43, 26.94], [0.31, 7.29, 40.89], [8.84, 9.18, 41.01], [2.2, 8.23, 41.01], [2.2, 8.23, 39.0], [8.85, 9.17, 39.0], [1.25, 0.64, 38.84], [0.31, 7.28, 36.74], [8.84, 9.18, 36.81], [2.2, 8.23, 36.81], [2.2, 8.23, 34.72], [8.84, 9.19, 34.72], [1.26, 0.64, 34.67], [0.27, 7.3, 32.52], [8.89, 9.21, 32.62], [2.19, 8.23, 32.6], [2.19, 8.24, 30.58], [8.73, 9.12, 30.54], [1.21, 0.64, 30.28], [2.21, 3.5, 40.89], [1.25, 5.39, 41.01], [4.1, 4.44, 41.01], [4.1, 4.44, 39.0], [1.26, 5.38, 39.0], [3.15, 6.33, 38.84], [2.2, 3.49, 36.74], [1.25, 5.38, 36.81], [4.1, 4.44, 36.81], [4.09, 4.43, 34.73], [1.26, 5.38, 34.73], [3.14, 6.33, 34.67], [2.21, 3.49, 32.54], [1.26, 5.4, 32.6], [4.11, 4.43, 32.6], [4.12, 4.45, 30.57], [1.26, 5.38, 30.58], [3.17, 6.35, 30.27], [6.0, 5.39, 40.89], [5.05, 7.28, 41.01], [7.89, 6.33, 41.01], [7.89, 6.33, 39.0], [5.05, 7.27, 39.0], [6.94, 8.23, 38.84], [6.0, 5.38, 36.74], [5.04, 7.28, 36.81], [7.89, 6.33, 36.81], [7.9, 6.33, 34.72], [5.04, 7.27, 34.73], [6.94, 8.23, 34.64], [6.01, 5.41, 32.53], [4.98, 7.25, 32.64], [7.93, 6.26, 32.63], [7.84, 6.42, 30.55], [5.13, 7.31, 30.58], [6.91, 8.19, 29.69], [7.9, 1.6, 40.89], [6.94, 3.49, 41.01], [0.3, 2.54, 41.01], [0.3, 2.54, 39.0], [6.95, 3.48, 39.0], [8.84, 4.44, 38.84], [7.89, 1.59, 36.74], [6.94, 3.49, 36.81], [0.3, 2.54, 36.81], [0.31, 2.54, 34.73], [6.95, 3.48, 34.72], [8.84, 4.43, 34.67], [7.87, 1.56, 32.54], [6.94, 3.49, 32.6], [0.3, 2.54, 32.61], [0.31, 2.56, 30.6], [6.95, 3.47, 30.57], [8.84, 4.46, 30.29], [4.1, 9.19, 40.89], [3.15, 1.59, 41.01], [5.99, 0.64, 41.01], [5.99, 0.64, 39.0], [3.16, 1.58, 39.0], [5.05, 2.54, 38.84], [4.1, 9.18, 36.74], [3.15, 1.59, 36.81], [6.0, 0.64, 36.81], [5.99, 0.65, 34.72], [3.15, 1.59, 34.72], [5.04, 2.54, 34.67], [4.12, 9.17, 32.53], [3.15, 1.58, 32.6], [5.96, 0.69, 32.61], [6.03, 0.53, 30.53], [3.15, 1.56, 30.57], [5.05, 2.52, 30.26]], "largest_force_eV_per_A": 0.175}, "notes_on_the_results": {"known_limit": "Against measurements of liquid metals on crystals with a gap, this method's works of separation did worse than predicting no change. They are those of ideal, clean faces, and can be many times the measured ones, above all on diamond, SiC and nitrides. Our DFT code often warns that a k-mesh, which is shifted off Γ, lacks the crystal's symmetry. For 107 bulk crystals with that warning, the HSE06 gaps were within 0.1 eV of VASP's. Its effect on the slabs is untested. ", "warnings": ["Alone, the slab of Rb₂O has states deep in its gap, as a face that isn't fully reconstructed does. Its bare levels, the dipole and the work may therefore be far from a real surface's, and so may the line-up where the crystals hardly bond.", "The Fermi level has reached r²SCAN's own valence band, whose carriers hold it back, so the barriers are less sure. The edges are read just behind the relaxed atoms.", "Relaxation hadn't settled in the joined cell (0.17 eV/Å)."]}, "run_times": ["structure search with the learned potential PET-MAD and D3 (162 atoms): 335 s on 16 vCPUs (AMD EPYC).", "r²SCAN+rVV10 potentials and edges of a bulk crystal in our DFT code (3 atoms): 9 s on 16 vCPUs (Intel Xeon).", "HSE06 band edges of a bulk crystal in our DFT code (3 atoms): 5 s on 16 vCPUs (AMD EPYC).", "r²SCAN+rVV10 relaxation of a slab in our DFT code, 4 runs (72 to 162 atoms): 299 to 4,562 s each on 16 vCPUs (AMD EPYC, Intel Xeon).", "r²SCAN+rVV10 single point of a slab in our DFT code (162 atoms): 1,603 s on 60 vCPUs (Intel Xeon).", "r²SCAN+rVV10 single point of a slab in our DFT code (72 atoms): 444 s on 16 vCPUs (AMD EPYC).", "r²SCAN+rVV10 relaxation of a slab in our DFT code (90 atoms): 136 s on 16 vCPUs (AMD EPYC).", "r²SCAN+rVV10 single point of a slab in our DFT code (90 atoms): 38 s on 16 vCPUs (Intel Xeon)."]}